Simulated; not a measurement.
{"series": "Ordered monolayers: R–SH → RS* + ½ H₂; bare Co(0001); 3.81 molecules per nm²", "what_changes": "the tail", "about": "These values are gathered from the members' own records, and the series may have further members that aren't given here. A pair of members is compared in the methods that have both. The methods disagree on it if two put it in opposite orders, each by more than any stated margin, and it's otherwise too close to tell if one is within that margin. Signs are counted likewise. A percentage is null where the mean size is within the margin. Agreement between methods doesn't show that they're right.", "quantities": [{"quantity": "the energy of the equation, per molecule, in eV", "methods_and_checks": ["Plane-wave PAW DFT in VASP 6.6.1, at 0 K with no vibrations. rev-vdW-DF2 relaxed the structures, and r²SCAN+rVV10, optB88-vdW and BEEF-vdW are single points on those. These calculations missed our marks against measured monolayers, as their changes of work function are off by 69 to 87%, mostly too negative, and their energies are unchecked. A second, harder search of 55 random layers found a packing over 0.1 eV lower for 3 of them, by up to 0.3 eV (16%). It moved their changes of work function, which depend strongly on the packing, by about 0.14 eV (12%) on average, and by up to 1.6 eV."], "members": [{"member": "R = ethyl", "rev-vdW-DF2": -1.81, "r²SCAN+rVV10": -1.82, "optB88-vdW": -1.78, "BEEF-vdW": -1.28}, {"member": "R = butyl", "rev-vdW-DF2": -1.99, "r²SCAN+rVV10": -1.99, "optB88-vdW": -2.02, "BEEF-vdW": -1.43}, {"member": "R = 1H,1H,2H,2H-perfluorohexyl", "rev-vdW-DF2": -2.13, "r²SCAN+rVV10": -2.24, "optB88-vdW": -2.35, "BEEF-vdW": -1.77}, {"member": "R = pentafluorophenyl", "rev-vdW-DF2": -1.94, "r²SCAN+rVV10": -2.05, "optB88-vdW": -2.05, "BEEF-vdW": -1.52}, {"member": "R = phenyl", "note": "A ring has leant over, and binds the metal through its own carbons, so its values are unlike an upright layer's, which in BEEF-vdW is often the lower.", "rev-vdW-DF2": -2.14, "r²SCAN+rVV10": -2.0, "optB88-vdW": -1.99, "BEEF-vdW": -1.08}, {"member": "R = octyl", "rev-vdW-DF2": -2.32, "r²SCAN+rVV10": -2.31, "optB88-vdW": -2.49, "BEEF-vdW": -1.73}, {"member": "R = 1H,1H,2H,2H-perfluorodecyl", "rev-vdW-DF2": -2.36, "r²SCAN+rVV10": -2.6, "optB88-vdW": -2.83, "BEEF-vdW": -2.05}, {"member": "R = 11-aminoundecyl", "rev-vdW-DF2": -2.67, "r²SCAN+rVV10": -2.71, "optB88-vdW": -2.98, "BEEF-vdW": -1.97}, {"member": "R = 11-hydroxyundecyl", "rev-vdW-DF2": -2.69, "r²SCAN+rVV10": -2.75, "optB88-vdW": -2.99, "BEEF-vdW": -1.94}, {"member": "R = undec-10-enyl", "rev-vdW-DF2": -2.55, "r²SCAN+rVV10": -2.54, "optB88-vdW": -2.81, "BEEF-vdW": -1.93}, {"member": "R = undecyl", "rev-vdW-DF2": -2.56, "r²SCAN+rVV10": -2.56, "optB88-vdW": -2.84, "BEEF-vdW": -1.89}, {"member": "R = 12,12,12-trifluorododecyl", "rev-vdW-DF2": -2.62, "r²SCAN+rVV10": -2.64, "optB88-vdW": -2.96, "BEEF-vdW": -1.98}, {"member": "R = biphenyl-4-yl", "rev-vdW-DF2": -2.36, "r²SCAN+rVV10": -2.38, "optB88-vdW": -2.56, "BEEF-vdW": -1.7}, {"member": "R = dodecyl", "rev-vdW-DF2": -2.66, "r²SCAN+rVV10": -2.7, "optB88-vdW": -2.97, "BEEF-vdW": -1.92}, {"member": "R = octadecyl", "rev-vdW-DF2": -3.17, "r²SCAN+rVV10": -3.21, "optB88-vdW": -3.7, "BEEF-vdW": -2.31}], "agreement": {"margin": 0.1, "all methods": {"on_each_member's_sign": {"agree": 15, "disagree": 0}, "on_each_pair's_order": {"agree": 74, "disagree": 7, "too_close_to_tell": 24}}, "r²SCAN+rVV10 against rev-vdW-DF2": {"on_each_member's_sign": {"agree": 15, "disagree": 0}, "on_each_pair's_order": {"agree": 83, "disagree": 0, "too_close_to_tell": 22}, "mean_difference": -0.0353, "mean_absolute_difference_as_percent_of_the_mean_size": 2.4, "mean_absolute_difference_in_changes_between_members_as_percent_of_their_mean_size": 20.4}, "optB88-vdW against rev-vdW-DF2": {"on_each_member's_sign": {"agree": 15, "disagree": 0}, "on_each_pair's_order": {"agree": 86, "disagree": 0, "too_close_to_tell": 19}, "mean_difference": -0.223, "mean_absolute_difference_as_percent_of_the_mean_size": 10.3, "mean_absolute_difference_in_changes_between_members_as_percent_of_their_mean_size": 49.8}, "BEEF-vdW against rev-vdW-DF2": {"on_each_member's_sign": {"agree": 15, "disagree": 0}, "on_each_pair's_order": {"agree": 74, "disagree": 7, "too_close_to_tell": 24}, "mean_difference": 0.631, "mean_absolute_difference_as_percent_of_the_mean_size": 26.3, "mean_absolute_difference_in_changes_between_members_as_percent_of_their_mean_size": 52.5}}}, {"quantity": "the change of work function, in eV", "methods_and_checks": ["Plane-wave PAW DFT in VASP 6.6.1, at 0 K with no vibrations. rev-vdW-DF2 relaxed the structures, and r²SCAN+rVV10, optB88-vdW and BEEF-vdW are single points on those. These calculations missed our marks against measured monolayers, as their changes of work function are off by 69 to 87%, mostly too negative, and their energies are unchecked. A second, harder search of 55 random layers found a packing over 0.1 eV lower for 3 of them, by up to 0.3 eV (16%). It moved their changes of work function, which depend strongly on the packing, by about 0.14 eV (12%) on average, and by up to 1.6 eV."], "members": [{"member": "R = ethyl", "rev-vdW-DF2": -1.89, "r²SCAN+rVV10": -2.02, "optB88-vdW": -1.82, "BEEF-vdW": -1.68}, {"member": "R = butyl", "rev-vdW-DF2": -1.9, "r²SCAN+rVV10": -2.0, "optB88-vdW": -1.84, "BEEF-vdW": -1.71}, {"member": "R = 1H,1H,2H,2H-perfluorohexyl", "rev-vdW-DF2": 0.34, "r²SCAN+rVV10": 0.3, "optB88-vdW": 0.39, "BEEF-vdW": 0.55}, {"member": "R = pentafluorophenyl", "rev-vdW-DF2": 0.06, "r²SCAN+rVV10": -0.03, "optB88-vdW": 0.15, "BEEF-vdW": 0.3}, {"member": "R = phenyl", "note": "A ring has leant over, and binds the metal through its own carbons, so its values are unlike an upright layer's, which in BEEF-vdW is often the lower.", "rev-vdW-DF2": -1.67, "r²SCAN+rVV10": -1.74, "optB88-vdW": -1.63, "BEEF-vdW": -1.47}, {"member": "R = octyl", "rev-vdW-DF2": -1.91, "r²SCAN+rVV10": -2.02, "optB88-vdW": -1.86, "BEEF-vdW": -1.74}, {"member": "R = 1H,1H,2H,2H-perfluorodecyl", "rev-vdW-DF2": 0.21, "r²SCAN+rVV10": 0.17, "optB88-vdW": 0.27, "BEEF-vdW": 0.41}, {"member": "R = 11-aminoundecyl", "rev-vdW-DF2": -2.06, "r²SCAN+rVV10": -2.15, "optB88-vdW": -2.02, "BEEF-vdW": -1.88}, {"member": "R = 11-hydroxyundecyl", "rev-vdW-DF2": -1.5, "r²SCAN+rVV10": -1.59, "optB88-vdW": -1.45, "BEEF-vdW": -1.32}, {"member": "R = undec-10-enyl", "rev-vdW-DF2": -1.64, "r²SCAN+rVV10": -1.74, "optB88-vdW": -1.6, "BEEF-vdW": -1.48}, {"member": "R = undecyl", "rev-vdW-DF2": -1.75, "r²SCAN+rVV10": -1.85, "optB88-vdW": -1.71, "BEEF-vdW": -1.57}, {"member": "R = 12,12,12-trifluorododecyl", "rev-vdW-DF2": -1.06, "r²SCAN+rVV10": -1.14, "optB88-vdW": -1.01, "BEEF-vdW": -0.88}, {"member": "R = biphenyl-4-yl", "rev-vdW-DF2": -1.47, "r²SCAN+rVV10": -1.51, "optB88-vdW": -1.42, "BEEF-vdW": -1.27}, {"member": "R = dodecyl", "rev-vdW-DF2": -1.79, "r²SCAN+rVV10": -1.88, "optB88-vdW": -1.75, "BEEF-vdW": -1.62}, {"member": "R = octadecyl", "rev-vdW-DF2": -1.78, "r²SCAN+rVV10": -1.86, "optB88-vdW": -1.75, "BEEF-vdW": -1.61}], "agreement": {"margin": 0.3, "all methods": {"on_each_member's_sign": {"agree": 12, "disagree": 0, "too_close_to_tell": 3}, "on_each_pair's_order": {"agree": 59, "disagree": 0, "too_close_to_tell": 46}}, "r²SCAN+rVV10 against rev-vdW-DF2": {"on_each_member's_sign": {"agree": 12, "disagree": 0, "too_close_to_tell": 3}, "on_each_pair's_order": {"agree": 59, "disagree": 0, "too_close_to_tell": 46}, "mean_difference": -0.0833, "mean_absolute_difference_as_percent_of_the_mean_size": 5.9, "mean_absolute_difference_in_changes_between_members_as_percent_of_their_mean_size": 3.5}, "optB88-vdW against rev-vdW-DF2": {"on_each_member's_sign": {"agree": 13, "disagree": 0, "too_close_to_tell": 2}, "on_each_pair's_order": {"agree": 60, "disagree": 0, "too_close_to_tell": 45}, "mean_difference": 0.0507, "mean_absolute_difference_as_percent_of_the_mean_size": 3.6, "mean_absolute_difference_in_changes_between_members_as_percent_of_their_mean_size": 1.9}, "BEEF-vdW against rev-vdW-DF2": {"on_each_member's_sign": {"agree": 13, "disagree": 0, "too_close_to_tell": 2}, "on_each_pair's_order": {"agree": 60, "disagree": 0, "too_close_to_tell": 45}, "mean_difference": 0.189, "mean_absolute_difference_as_percent_of_the_mean_size": 13.5, "mean_absolute_difference_in_changes_between_members_as_percent_of_their_mean_size": 2.8}}}]}